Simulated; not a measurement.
{"formula": "CsSnBO3", "space_group": "P2_13", "property": "orbital make-up of the electronic states", "method": {"name": "r²SCAN, with Löwdin's projections of the states", "program": "our DFT code", "known_error": "In our tests on 61 crystals, our DFT code and VASP agreed within 0.05 eV on a centre and 1 point on a share nine times in ten, but another choice of orbitals often changes a share by 10 to 60% of itself, and typically moves a centre by 0.1 eV, or by 0.3 for an early metal's d and 0.7 for a metal's p."}, "notes": ["Our DFT code projects the states on free atoms' orbitals, made orthogonal by Löwdin's method, and our own script averages over energy, so counts and shares are approximate.", "A shell's centre is the mean energy of the middle 80% of its filled states, over all its element's atoms, and its marks are the means around their 10% and 90% points. Its count includes its share of the bonds, so a formally empty shell has one too.", "What a shell has below the lowest energy that is counted, as in the 2s bands of N, O and F, is left out, so its count can be short.", "Energies are from the valence-band top, and states are counted down to −12 eV, or −17 for Cs 5p and Sn 5s. A shell may have gaps between its marks, so its centre is a mean and needn't be a level. Weight in a distant band can pull a mark far out, and the centre too.", "The shares of the highest filled and the lowest empty state are means over any states that are degenerate with them. Those within 0.3 eV can differ, since a flatter band nearby can outweigh that state.", "The empty d shell of Cs isn't projected on, so the other atoms' shares take in part of that weight.", "These states are calculated without spin–orbit coupling, which would split Cs 5p and Sn 5p.", "The remaining notes are on the crystal's structure and ground state.", "The gap in r²SCAN is typically 20 to 30% too narrow, by our tests."], "caution": "Some of these results are doubtful; see the notes after them.", "structure": {"cell": {"a": 7.98}, "sites": [["Cs", "4a", 0.3153, 0.3153, 0.3153], ["Sn", "4a", 0.7003, 0.7003, 0.7003], ["B", "4a", 0.0728, 0.0728, 0.0728], ["O", "12b", 0.0219, 0.7114, 0.4679]], "relaxed_in": "r²SCAN", "starting_structure": "a guess, made by putting other elements into another crystal's structure, and relaxing or resizing it with learned potentials"}, "values": {"filled_shells": {"Cs 5p": {"electrons_per_atom": 5.9, "centre_eV": -7.86, "lower_mark_eV": -8.0, "upper_mark_eV": -7.2}, "Sn 5s": {"electrons_per_atom": 1.5, "centre_eV": -4.0, "lower_mark_eV": -7.9, "upper_mark_eV": -0.1}, "Sn 5p": {"electrons_per_atom": 1.3, "centre_eV": -2.61, "lower_mark_eV": -6.4, "upper_mark_eV": -0.1}, "B 2p": {"electrons_per_atom": 1.1, "centre_eV": -4.86, "lower_mark_eV": -7.1, "upper_mark_eV": -3.9}, "O 2p": {"electrons_per_atom": 5.0, "centre_eV": -3.39, "lower_mark_eV": -6.7, "upper_mark_eV": -1.4}}, "shares_within_0.3_eV_of_the_valence_band_top_percent": {"O 2p": 43, "Sn 5s": 28, "Sn 5p": 23, "B 2p": 1, "the rest": 6}, "shares_within_0.3_eV_of_the_conduction_band_bottom_percent": {"Sn 5p": 46, "O 2p": 7, "Sn 5s": 2, "B 2p": 1, "the rest": 44}, "shares_of_the_highest_filled_state_percent": {"O 2p": 44, "Sn 5s": 28, "Sn 5p": 22, "B 2p": 1, "the rest": 6}, "shares_of_the_lowest_empty_state_percent": {"Sn 5p": 39, "O 2p": 7, "B 2p": 1, "Sn 5s": 1, "the rest": 51}}, "ground_state": {"method": "r²SCAN", "program": "our DFT code", "energy_above_hull_meV_per_atom": 0, "magnetic_order": "none"}, "notes_on_the_results": {"notes": ["The highest energy at which Cs 5p holds most of the states is −7.63 eV, with no empty range between that and the next filled states.", "The rest of the states lies in shells that aren't named, such as most elements' outer s, or in no orbital, as between the atoms. At the conduction-band bottom it is so large that the named shells are a poor description. Most metals' empty p shells aren't projected on, so their neighbours' counts and shares take in part of that weight."]}, "run_times": {"this_property": ["Our DFT code, r²SCAN single point with density of states (24 atoms, 4×4×4 k-mesh, 7×7×7 k-mesh for the density of states): 37 s on 16 vCPUs (Intel Xeon)."]}}